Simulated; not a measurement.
{"formula": "Zr2(AsO4)2(SO4)", "space_group": "Cc", "property": "effective masses", "method": {"name": "r²SCAN without spin–orbit coupling or phonons, as the bare bands' conductivity masses, averaged over each edge's carriers at 300 K", "program": "The DFT code and BoltzTraP2 26.3.1"}, "notes": ["A carrier's mass is the harmonic mean over directions.", "The distance to the next band is the least at one k-point, among the states within 0.1 eV of the edge.", "Coordinates of k are in the reciprocal axes of the conventional cell.", "The remaining notes are on the crystal's structure and ground state.", "The gap in r²SCAN is typically 20 to 30% too narrow, by our tests."], "caution": "Some of these results are doubtful; see the notes after them.", "values": {"electron_mass_mₑ": 9.0, "electron_masses_by_direction_mₑ": {"at 4° from c": 6.3, "along b": 9.1, "at 4° from the normal to the bc plane": 15}, "electron_density_of_states_mass_mₑ": 10, "effective_density_of_conduction_states_at_300_K_per_cm3": 8.4e+20, "conduction_bottom_at": "zone-boundary point k = (1, 0, 0)", "distance_to_the_next_conduction_band_eV": 0.0, "hole_mass_mₑ": 6.7, "hole_masses_by_direction_mₑ": {"at 3° from c": 3.3, "along b": 8.2, "at 3° from the normal to the bc plane": 38}, "hole_density_of_states_mass_mₑ": 6.8, "effective_density_of_valence_states_at_300_K_per_cm3": 4.4e+20, "valence_top_at": "Γ", "distance_to_the_next_valence_band_eV": 0.02}, "structure": {"cell": {"a": 15.837, "b": 9.092, "c": 9.525, "beta": 124.76}, "sites": [["Zr", "4a", 0, 0.2485, 0], ["Zr", "4a", 0.2227, 0.2493, 0.6481], ["As", "4a", 0.1065, 0.032, 0.8182], ["As", "4a", 0.253, 0.3945, 0.3323], ["S", "4a", 0.4692, 0.1085, 0.8229], ["O", "4a", 0.0233, 0.0709, 0.1476], ["O", "4a", 0.0377, 0.1417, 0.8588], ["O", "4a", 0.0625, 0.3224, 0.4693], ["O", "4a", 0.1433, 0.3247, 0.1662], ["O", "4a", 0.1772, 0.1351, 0.7772], ["O", "4a", 0.1857, 0.0751, 0.486], ["O", "4a", 0.2591, 0.3742, 0.5121], ["O", "4a", 0.2568, 0.4256, 0.8017], ["O", "4a", 0.3484, 0.3028, 0.3446], ["O", "4a", 0.3789, 0.1775, 0.8056], ["O", "4a", 0.4684, 0.0496, 0.3555], ["O", "4a", 0.4634, 0.1274, 0.6647]], "relaxed_in": "r²SCAN", "starting_structure": "a guess, made by putting other elements into another crystal's structure, and relaxing or resizing it with learned potentials"}, "ground_state": {"method": "r²SCAN", "program": "dft", "energy_above_hull_meV_per_atom": 0, "magnetic_order": "none"}, "notes_on_the_results": {"on_the_method": {"known_error": "We have no test on bands as narrow as its electrons' and holes', whose masses depend strongly on the functional, and whose real carriers often hop as small polarons."}}, "run_times": {"this_property": ["r²SCAN single point with band energies, 5 runs (34 atoms, 16 k-points): from 25 s (bands at 37 k-points) to 3.1 min (bands at 320 k-points) on 16 vCPUs (AMD EPYC), summing to 8.7 min.", "r²SCAN single point with band energies (34 atoms, 16 k-points, bands at 1 k-point): 21 s on 4 vCPUs (AMD EPYC).", "BoltzTraP2, band interpolation and Boltzmann transport (34 atoms, 16 bands, 375 irreducible k-points): 10 s on 4 vCPUs (Intel Xeon).", "Together these used 2.4 vCPU-hours."]}}